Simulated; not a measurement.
{"formula": "KEu2Cl6", "space_group": "P-31m", "property": "plasma frequency and Fermi velocity", "method": {"name": "r²SCAN+rVV10", "program": "The DFT code and BoltzTraP2 26.3.1", "known_error": "In our tests on 28 metals, its plasma frequencies missed the measured ones by 13% in the median and were mostly too high, most of all in the magnets Fe and FeSn, at 1.7 and 2.6 times the measured."}, "notes": ["BoltzTraP2 interpolated the bands from 677 irreducible k-points. The sums over the Fermi surface are at 300 K, without spin–orbit coupling. The plasma frequency is Drude's, unscreened. All electrons are taken to have one mean free path λ, which isn't calculated. Correlations that make electrons heavier are left out.", "These are the figures of the magnetic order that is given, and can change much with that order.", "The remaining notes are on the crystal's structure and ground state.", "r²SCAN can make the volume of a compound of divalent Eu 5% too small."], "caution": "Some of these results are doubtful; see the notes after them.", "values": {"plasma_frequency_eV": 0.23, "rms_fermi_velocity_1e5_m_per_s": 0.23, "resistivity_times_mean_free_path_1e-16_ohm_m2": 217, "lowest_plasma_frequency_eV": 0.09, "highest_plasma_frequency_eV": 0.28, "resistivity_times_mean_free_path_along_best_axis_1e-16_ohm_m2": 154, "resistivity_times_mean_free_path_along_worst_axis_1e-16_ohm_m2": null, "spin_polarisation_of_current_percent": 100}, "structure": {"cell": {"a": 7.271, "c": 6.292}, "sites": [["K", "1a", 0, 0, 0], ["Eu", "2d", "1/3", "2/3", 0.5], ["Cl", "6k", 0.3629, 0, 0.2605]], "relaxed_in": "r²SCAN+rVV10", "starting_structure": "a guess, made by putting other elements into another crystal's structure, and relaxing or resizing it with learned potentials"}, "ground_state": {"method": "r²SCAN+rVV10", "program": "dft", "energy_above_hull_meV_per_atom": 37, "magnetic_order": "ferromagnetic", "kind_of_order_is_decided_in_this_method": false}, "notes_on_the_results": {"notes": ["The plasma frequency is 0.28 eV in the ab plane and 0.09 along c, with a root mean square of 0.23.", "The resistivity times λ is 154 × 10⁻¹⁶ Ω m² in the ab plane and 1200 along c, with a harmonic mean of 217. A product of over 999 isn't given as a value, since it is only rough, and the k-mesh's noise can make it far too low.", "The mean plasma frequency is 0.23 eV for the majority spin and 0.00 eV for the minority spin, which add in squares. In these sums the two spins have 1.28 and 0.00 states per eV and atom. With one relaxation time, the current's spin polarisation is 100%, in favour of the majority spin.", "A plasma frequency under 0.2 eV may be mostly the k-mesh's noise.", "r²SCAN+rVV10 puts europium's filled 4f states too high, so the real crystal may be a semiconductor, with no Fermi surface.", "The remaining notes are on the crystal's structure and ground state.", "The magnetic order is undecided, since the lowest states are too close to rank with confidence.", "r²SCAN puts europium's filled 4f states too high, which often closes a gap, and then makes its magnetic order unreliable. In that functional the crystal's electrons nearly fill whole bands, so the real one may well be a semiconductor.", "r²SCAN+rVV10 can choose the wrong magnetic order in a metal."]}, "run_times": {"this_property": ["r²SCAN+rVV10 single point with band energies, 8 runs (9 atoms, 392 k-points, spin-polarised): from 21 s (bands at 107 k-points) to 61 s (bands at 320 k-points) on 16 vCPUs (Intel Xeon), summing to 5.2 min.", "BoltzTraP2, band interpolation and Boltzmann transport, 4 runs (9 atoms, 5 bands): from 3 s (44 irreducible k-points) to 6 s (677 irreducible k-points) on 4 vCPUs (Intel Xeon), summing to 15 s.", "Together these used 83 vCPU-minutes."]}}